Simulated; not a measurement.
{"material": "R-3m YOF(0001) on R-3m CsICl₂(01-12)", "family": "junctions of semiconductors and insulators", "design": {"substrate": "CsICl2", "film": "YOF", "fit": 1}, "method": "One abrupt interface between two stoichiometric slabs in vacuum, at 0 K, with the film strained to the substrate. Indices are on the axes of each space group's standard setting. Each crystal was relaxed beforehand in r²SCAN+rVV10 in VASP. The learned potential PET-MAD ranked its faces and endings, and with D3 chose the arrangement, and but for magnetic metals and some other magnets set the film's thinning and inner displacements and each slab's far face, which DFT holds as they are. r²SCAN+rVV10 in our DFT code (PAW, 480 eV, dipole correction) relaxed up to 6 Å on each side of the interface, and the same atoms of each slab alone, for up to three pairs of endings. The values are those of the pair with the highest work of separation less the cost of its two cuts, which is the potential's less what the bare slabs gain in DFT. Band edges are those of the unstrained bulk crystals in HSE06, plus any spin–orbit shift from r²SCAN in VASP, lined up by the atoms' potentials in each slab's middle, and followed to the interface along any field there.", "check_against_measurements": {"summary": "The valence offsets were compared with published measurements on 103 pairs, whatever face was measured, and the conduction offsets on 40, many of them derived from measured gaps. They were 0.91 and 0.93 eV off (root mean square). Half of the valence offsets were within 0.38 eV, but 19 missed by over 1 eV, and the worst by 3.9 eV. Sorted afterwards, those with a face that is said to be made neutral by a partly filled plane, or with a warning of a field, did no better than predicting no change, and those with a gap of over 6 eV were about 1.2 eV off. The work and the dipole are unchecked. About a fifth of the library was added after this comparison: most of its magnets, ordered alloys and semimetals, every crystal of over 24 atoms, and those with Pr, Nd or a noble gas.", "properties": {"valence offset": {"bar": "missed, with a mean error in a change of 0.92 eV, against a bar of 0.35 and 1.76 for predicting no change", "least_change_taken_as_resolved": "0.95 eV"}, "conduction offset": {"bar": "missed, with a mean error in a change of 0.70 eV, against a bar of 0.35 and 1.42 for predicting no change", "least_change_taken_as_resolved": "0.95 eV"}}}, "known_limit": "Our DFT code often warns that a k-mesh, which is shifted off Γ, lacks the crystal's symmetry. For 107 bulk crystals with that warning, the HSE06 gaps were within 0.1 eV of VASP's. Its effect on the slabs is untested.", "warnings": ["Nothing tests how far the two crystals would react in time, or whether this interface could be grown. Other faces, endings or oxygen contents can give very different values."], "substrate": {"formula": "CsICl2", "space_group": "R-3m", "lattice_lengths_A": [6.236, 6.236, 12.248], "face": "(01-12)", "cells_in_the_ending": 1, "outer_planes_before_relaxing": "Cl, CsI at 1.7 Å", "on_the_relaxed_bare_face": "each element's outermost atom lies at a depth of 0.0 Å for Cl, 1.6 Å for I and 1.8 Å for Cs", "hse06_gap_eV": 3.21, "r2scan_rvv10_gap_without_spin_orbit_coupling_eV": 2.47, "spin_orbit_coupling_included": true, "bare_ionisation_energy_eV": 6.86, "bare_electron_affinity_eV": 3.65}, "film": {"formula": "YOF", "space_group": "R-3m", "lattice_lengths_A": [3.786, 3.786, 18.832], "face": "(0001)", "cells_in_the_ending": 1, "outer_planes_before_relaxing": "F, Y at 1.0 Å, O at 1.6 Å", "on_the_relaxed_bare_face": "each element's outermost atom lies at a depth of 0.0 Å for F, 1.2 Å for Y and 1.8 Å for O", "note": "The lattice lengths are the unstrained crystal's, and the bare levels the strained film's.", "hse06_gap_eV": 6.66, "r2scan_rvv10_gap_without_spin_orbit_coupling_eV": 5.47, "spin_orbit_coupling_included": true, "bare_ionisation_energy_eV": 7.75, "bare_electron_affinity_eV": 1.09}, "fit": "6 cells of YOF(0001) on 2 of CsICl₂(01-12), with [10-10] along [2-1-10], in 67.9 Å² and 148 atoms; the film is strained by −4.2% and −4.9% in the plane and +4.9% along its normal", "values": {"valence_offset_eV": -0.72, "conduction_offset_eV": 2.74, "work_of_separation_J_per_m2": 0.18, "shortest_distance_across_A": 2.88, "interface_dipole_eV": 0.18, "alignment": "straddling (type I), with the lower conduction edge in CsICl₂ and the higher valence edge in CsICl₂"}, "standard_errors": {}, "definitions": {"valence_offset_eV": "The film's valence edge less the substrate's.", "conduction_offset_eV": "The film's conduction edge less the substrate's.", "work_of_separation_J_per_m2": "The energy to part the interface into two relaxed slabs, with the film still strained.", "shortest_distance_across_A": "The shortest distance between an atom of the substrate and one of the film.", "interface_dipole_eV": "How far joining raises the film's levels against the substrate's, from where a common vacuum level puts them."}, "search": ["the learned potential PET-MAD, with D3's dispersion, relaxed 32 placings, and has a work of separation of 0.22 J/m² for this one", "CsICl₂ ends, before relaxing and in one cell of its face, in Cl, CsI at 1.7 Å", "YOF ends, before relaxing and in one cell of its face, in F, Y at 1.0 Å, O at 1.6 Å"], "other_endings": [], "bonding": "shortest distance across 2.88 Å (F–Cl, the film's atom first); contacts within 1.17 times their covalent radii and 0.7 Å of both atoms' shortest: Y–Cl 1.5 per nm² at 3.13 Å", "structure": {"cell_A": [[0.0, 6.236, 0.0], [-10.887, 0.0, 0.0], [0.0, 0.0, 53.76]], "symbols": "Cl Cs I Cl Cl Cs I Cl Cl Cs I Cl Cl Cs I Cl Cl Cs I Cl Cl Cs I Cl Cl Cs I Cl Cl Cs I Cl Cl Cs I Cl Cl Cs I Cl F Y O O Y F F Y O O Y F F Y O O Y F F Y O O Y F F Y O O Y F F Y O O Y F F Y O O Y F F Y O O Y F F Y O O Y F F Y O O Y F F Y O O Y F F Y O O Y F F Y O O Y F F Y O O Y F F Y O O Y F F Y O O Y F F Y O O Y F F Y O O Y F", "substrate_atoms": 40, "positions_from_the_learned_potential_A": [[-4.23, 3.11, 6.81], [-3.39, 0.01, 8.65], [-0.67, 3.12, 8.48], [-2.59, 3.12, 10.23], [-0.64, 0.01, 10.94], [-5.27, 3.12, 12.64], [-2.55, 0.0, 12.64], [-4.47, 0.0, 14.33], [-2.51, 3.12, 15.0], [-1.7, 0.0, 16.69], [-4.42, 3.12, 16.69], [-0.89, 3.12, 18.38], [-4.38, 0.0, 19.06], [-3.57, 3.12, 20.74], [-0.85, 0.0, 20.74], [-2.78, 0.02, 22.44], [-0.73, 3.29, 23.13], [-5.49, 6.03, 24.79], [-2.67, 3.07, 24.83], [-4.62, 2.71, 26.38], [-9.67, 3.11, 6.81], [-8.84, 0.01, 8.65], [-6.11, 3.12, 8.48], [-8.03, 3.12, 10.23], [-6.08, 0.01, 10.94], [-10.72, 3.12, 12.64], [-7.99, 0.0, 12.64], [-9.91, 0.0, 14.33], [-7.95, 3.12, 15.0], [-7.14, 0.0, 16.69], [-9.87, 3.12, 16.69], [-6.34, 3.12, 18.38], [-9.82, 0.0, 19.06], [-9.02, 3.12, 20.74], [-6.29, 0.0, 20.74], [-8.22, 6.22, 22.44], [-6.21, 2.96, 23.14], [-0.04, 0.21, 24.77], [-8.1, 3.17, 24.86], [-10.07, 3.54, 26.42], [-2.52, 3.65, 46.95], [-0.71, 4.69, 45.79], [-0.71, 2.61, 45.15], [-0.71, 4.7, 43.46], [-9.78, 5.73, 42.83], [-2.52, 3.65, 41.7], [-2.52, 5.74, 40.33], [-2.52, 3.66, 39.21], [-0.71, 4.69, 38.58], [-2.52, 3.66, 36.86], [-0.71, 4.7, 36.23], [-0.71, 2.61, 35.11], [-0.71, 4.71, 33.7], [-9.78, 5.72, 32.58], [-2.52, 3.65, 31.95], [-2.53, 5.75, 30.29], [-2.52, 3.68, 29.61], [-0.8, 4.78, 28.45], [-6.15, 3.65, 46.95], [-4.34, 4.69, 45.79], [-4.34, 2.61, 45.15], [-4.34, 4.7, 43.46], [-2.52, 5.73, 42.83], [-6.15, 3.65, 41.7], [-6.15, 5.74, 40.33], [-6.15, 3.66, 39.21], [-4.34, 4.69, 38.58], [-6.15, 3.66, 36.86], [-4.34, 4.7, 36.23], [-4.34, 2.61, 35.11], [-4.34, 4.71, 33.7], [-2.52, 5.74, 32.59], [-6.16, 3.65, 31.95], [-6.14, 5.74, 30.28], [-6.15, 3.67, 29.6], [-4.33, 4.81, 28.47], [-4.33, 0.53, 46.95], [-2.52, 1.57, 45.79], [-2.52, 5.73, 45.15], [-2.52, 1.58, 43.46], [-0.71, 2.61, 42.83], [-4.34, 0.53, 41.7], [-4.34, 2.62, 40.33], [-4.34, 0.54, 39.21], [-2.52, 1.57, 38.58], [-4.34, 0.54, 36.86], [-2.52, 1.58, 36.23], [-2.52, 5.73, 35.11], [-2.52, 1.59, 33.71], [-0.7, 2.63, 32.58], [-4.34, 0.56, 31.96], [-4.34, 2.65, 30.23], [-4.33, 0.56, 29.64], [-2.47, 1.56, 28.48], [-9.78, 3.65, 46.95], [-7.97, 4.69, 45.79], [-7.96, 2.61, 45.15], [-7.97, 4.7, 43.46], [-6.15, 5.73, 42.83], [-9.78, 3.65, 41.7], [-9.78, 5.74, 40.33], [-9.78, 3.66, 39.21], [-7.97, 4.69, 38.58], [-9.78, 3.66, 36.86], [-7.97, 4.7, 36.23], [-7.97, 2.61, 35.11], [-7.96, 4.71, 33.71], [-6.15, 5.74, 32.58], [-9.78, 3.64, 31.97], [-9.78, 5.69, 30.25], [-9.77, 3.65, 29.49], [-7.88, 4.76, 28.43], [-7.96, 0.53, 46.95], [-6.15, 1.57, 45.79], [-6.15, 5.73, 45.15], [-6.15, 1.58, 43.46], [-4.34, 2.61, 42.83], [-7.97, 0.53, 41.7], [-7.97, 2.62, 40.33], [-7.97, 0.54, 39.21], [-6.15, 1.57, 38.58], [-7.97, 0.54, 36.86], [-6.15, 1.58, 36.23], [-6.15, 5.73, 35.11], [-6.15, 1.58, 33.71], [-4.34, 2.63, 32.59], [-7.97, 0.54, 31.95], [-7.98, 2.65, 30.22], [-7.97, 0.53, 29.66], [-6.2, 1.54, 28.49], [-0.71, 0.53, 46.95], [-9.78, 1.57, 45.79], [-9.78, 5.73, 45.15], [-9.78, 1.58, 43.46], [-7.97, 2.61, 42.83], [-0.71, 0.53, 41.7], [-0.71, 2.62, 40.33], [-0.71, 0.54, 39.21], [-9.78, 1.57, 38.58], [-0.71, 0.54, 36.86], [-9.78, 1.58, 36.23], [-9.78, 5.73, 35.11], [-9.78, 1.57, 33.71], [-7.98, 2.63, 32.58], [-0.7, 0.55, 31.95], [-0.68, 2.66, 30.22], [-0.71, 0.54, 29.66], [-9.77, 1.44, 28.48]], "relaxed_positions_A": [[-4.23, 3.11, 6.81], [-3.39, 0.01, 8.65], [-0.67, 3.12, 8.48], [-2.59, 3.12, 10.23], [-0.64, 0.01, 10.94], [-5.27, 3.12, 12.64], [-2.55, 0.0, 12.64], [-4.47, 0.0, 14.33], [-2.51, 3.12, 15.0], [-1.7, 0.0, 16.69], [-4.42, 3.12, 16.69], [-0.89, 3.12, 18.38], [-4.38, 0.0, 19.06], [-3.57, 3.12, 20.74], [-0.85, 0.0, 20.74], [-2.77, 0.02, 22.44], [-0.73, 3.28, 23.11], [-5.46, 6.02, 24.78], [-2.68, 3.07, 24.81], [-4.63, 2.72, 26.34], [-9.67, 3.11, 6.81], [-8.84, 0.01, 8.65], [-6.11, 3.12, 8.48], [-8.03, 3.12, 10.23], [-6.08, 0.01, 10.94], [-10.72, 3.12, 12.64], [-7.99, 0.0, 12.64], [-9.91, 0.0, 14.33], [-7.95, 3.12, 15.0], [-7.14, 0.0, 16.69], [-9.87, 3.12, 16.69], [-6.34, 3.12, 18.38], [-9.82, 0.0, 19.06], [-9.02, 3.12, 20.74], [-6.29, 0.0, 20.74], [-8.21, 6.22, 22.44], [-6.22, 2.96, 23.13], [-0.02, 0.21, 24.77], [-8.12, 3.18, 24.85], [-10.09, 3.53, 26.4], [-2.53, 3.65, 46.91], [-0.71, 4.69, 45.76], [-0.71, 2.61, 45.12], [-0.71, 4.7, 43.42], [-9.79, 5.73, 42.79], [-2.53, 3.65, 41.66], [-2.53, 5.74, 40.29], [-2.53, 3.66, 39.17], [-0.71, 4.69, 38.55], [-2.53, 3.66, 36.82], [-0.71, 4.7, 36.2], [-0.71, 2.61, 35.08], [-0.72, 4.71, 33.69], [-9.79, 5.72, 32.57], [-2.52, 3.65, 31.93], [-2.54, 5.75, 30.28], [-2.53, 3.68, 29.6], [-0.8, 4.79, 28.44], [-6.16, 3.65, 46.91], [-4.34, 4.69, 45.76], [-4.34, 2.61, 45.12], [-4.34, 4.7, 43.42], [-2.53, 5.73, 42.79], [-6.16, 3.65, 41.66], [-6.16, 5.74, 40.29], [-6.16, 3.66, 39.17], [-4.34, 4.69, 38.55], [-6.16, 3.66, 36.82], [-4.34, 4.7, 36.2], [-4.34, 2.61, 35.08], [-4.34, 4.71, 33.69], [-2.53, 5.74, 32.57], [-6.16, 3.65, 31.93], [-6.15, 5.74, 30.28], [-6.16, 3.67, 29.6], [-4.34, 4.81, 28.46], [-4.34, 0.53, 46.91], [-2.53, 1.57, 45.76], [-2.53, 5.72, 45.12], [-2.53, 1.58, 43.42], [-0.71, 2.61, 42.79], [-4.34, 0.53, 41.66], [-4.34, 2.62, 40.29], [-4.34, 0.54, 39.17], [-2.53, 1.57, 38.55], [-4.34, 0.54, 36.82], [-2.53, 1.58, 36.2], [-2.53, 5.73, 35.08], [-2.52, 1.59, 33.69], [-0.7, 2.63, 32.57], [-4.34, 0.56, 31.95], [-4.34, 2.65, 30.22], [-4.34, 0.56, 29.63], [-2.49, 1.55, 28.47], [-9.78, 3.65, 46.91], [-7.97, 4.69, 45.76], [-7.97, 2.61, 45.12], [-7.97, 4.7, 43.42], [-6.16, 5.73, 42.79], [-9.79, 3.65, 41.66], [-9.79, 5.74, 40.29], [-9.79, 3.66, 39.17], [-7.97, 4.69, 38.55], [-9.79, 3.66, 36.82], [-7.97, 4.7, 36.2], [-7.97, 2.61, 35.08], [-7.97, 4.7, 33.69], [-6.16, 5.74, 32.57], [-9.78, 3.65, 31.94], [-9.79, 5.69, 30.25], [-9.78, 3.65, 29.51], [-7.9, 4.76, 28.43], [-7.97, 0.53, 46.91], [-6.16, 1.57, 45.76], [-6.16, 5.72, 45.12], [-6.16, 1.58, 43.42], [-4.34, 2.61, 42.79], [-7.97, 0.53, 41.66], [-7.97, 2.62, 40.29], [-7.97, 0.54, 39.17], [-6.16, 1.57, 38.55], [-7.97, 0.54, 36.82], [-6.16, 1.58, 36.2], [-6.16, 5.73, 35.08], [-6.16, 1.58, 33.69], [-4.34, 2.63, 32.57], [-7.98, 0.54, 31.94], [-7.99, 2.65, 30.21], [-7.97, 0.53, 29.64], [-6.2, 1.53, 28.48], [-0.71, 0.53, 46.91], [-9.79, 1.57, 45.76], [-9.78, 5.72, 45.12], [-9.79, 1.58, 43.42], [-7.97, 2.61, 42.79], [-0.71, 0.53, 41.66], [-0.71, 2.62, 40.29], [-0.71, 0.54, 39.17], [-9.79, 1.57, 38.55], [-0.71, 0.54, 36.82], [-9.79, 1.58, 36.2], [-9.79, 5.73, 35.08], [-9.78, 1.58, 33.69], [-7.98, 2.63, 32.56], [-0.71, 0.55, 31.94], [-0.7, 2.66, 30.21], [-0.72, 0.54, 29.65], [-9.78, 1.45, 28.47]], "largest_force_eV_per_A": 0.05}, "notes_on_the_results": {"warnings": ["In the slab of YOF, the elements' potentials have shifted from the bulk's by amounts that differ by 0.46 eV, and their mean places its edges."]}, "run_times": ["structure search with the learned potential PET-MAD and D3 (148 atoms): 361 s on 16 vCPUs (AMD EPYC).", "r²SCAN+rVV10 potentials and edges of a bulk crystal in our DFT code, 2 runs (4 to 6 atoms): 6 to 11 s each on 16 vCPUs (AMD EPYC, Intel Xeon).", "HSE06 band edges of a bulk crystal in our DFT code, 2 runs (4 to 6 atoms): 6 to 9 s each on 16 vCPUs (AMD EPYC).", "r²SCAN+rVV10 relaxation of a slab in our DFT code, 3 runs (40 to 148 atoms): 74 to 521 s each on 16 vCPUs (AMD EPYC, Intel Xeon).", "r²SCAN+rVV10 single point of a slab in our DFT code, 3 runs (40 to 148 atoms): 14 to 110 s each on 16 vCPUs (AMD EPYC)."]}